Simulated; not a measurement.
{"material": "amorphous Al₅₉Ta₂₇Si₁₄ oxide", "family": "silicate, aluminate and oxynitride glasses", "design": {"Al": 59, "Mg": 0, "Sr": 0, "La": 0, "Y": 0, "Sc": 0, "Ta": 27, "Ti": 0, "nitrogen": 0}, "nominal_atomic_percent": {"Al": 20.77, "Ta": 9.51, "Si": 4.93, "O": 64.79}, "method": "One small cell of this glass, which a learned potential quenched from the melt. r²SCAN in the DFT code relaxed the atoms without spin, in a cell whose volume the potential had set, and HSE06 was run on the result. A gap lies between a cell's highest filled and lowest empty levels at Γ, so tail and defect states count. The formation energy is from the elements' crystals and O₂ and N₂ molecules, with no correction. The quench is many orders of magnitude faster than any real melt's, and the glass has no hydrogen or pores, so a deposited film may be denser or lighter. This composition may crystallise or unmix when it is really melted.", "check_against_measurements": "None of these values has been checked against measurements.", "atoms_in_the_cell": {"Al": 17, "O": 51, "Si": 4, "Ta": 7}, "shows_crystalline_order": false, "formation_energy_ev_per_atom": -3.042, "r2scan_gap_ev": 3.818, "hse06_gap_ev": 4.954, "relaxation": {"converged": true, "steps": 7, "energy_change_ev": -0.156, "largest_force_left_ev_per_angstrom": 0.038}, "structure_from_the_learned_potential": {"cubic_cell_side_angstrom": 10.131, "positions_angstrom": {"Al": [[7.495, 9.188, 8.451], [10.085, 3.021, 3.64], [1.463, 8.93, 7.315], [1.906, 5.575, 4.824], [2.656, 3.035, 3.617], [0.961, 2.914, 0.843], [0.612, 7.201, 2.206], [5.831, 5.057, 0.063], [9.658, 6.999, 7.903], [6.767, 6.259, 7.332], [6.95, 9.174, 4.17], [4.514, 0.612, 4.382], [8.064, 3.388, 1.157], [5.741, 1.142, 7.136], [4.864, 7.554, 9.464], [5.03, 2.315, 1.706], [2.907, 1.132, 7.347]], "O": [[8.263, 3.078, 9.61], [6.694, 2.599, 7.172], [5.315, 8.896, 4.868], [3.381, 4.151, 4.798], [1.647, 4.052, 9.776], [1.817, 0.113, 8.504], [3.712, 8.79, 9.868], [5.347, 7.399, 7.753], [0.307, 9.522, 4.218], [6.08, 6.881, 0.456], [4.074, 5.895, 9.744], [6.95, 8.681, 2.489], [4.202, 2.08, 3.286], [1.829, 6.148, 1.578], [6.102, 9.263, 9.543], [6.896, 10.006, 7.054], [1.7, 0.294, 6.162], [3.013, 9.908, 3.965], [4.818, 3.655, 0.577], [0.733, 8.013, 8.735], [6.548, 5.01, 8.605], [0.796, 8.728, 1.39], [6.866, 2.394, 2.14], [8.282, 8.227, 4.763], [4.447, 0.893, 8.437], [4.2, 5.167, 2.504], [6.413, 6.217, 3.512], [2.981, 8.238, 6.87], [4.307, 1.154, 6.057], [1.57, 5.41, 6.551], [2.37, 3.277, 1.859], [2.391, 2.789, 7.504], [6.441, 0.818, 4.177], [1.085, 4.271, 3.977], [7.967, 7.511, 7.98], [9.681, 3.266, 1.89], [9.76, 3.058, 7.212], [3.415, 6.622, 4.699], [5.537, 5.94, 5.922], [8.008, 5.204, 6.592], [8.59, 2.447, 4.223], [0.167, 7.964, 6.417], [9.824, 5.368, 8.514], [6.171, 3.525, 4.368], [7.191, 4.887, 1.26], [1.309, 1.804, 3.949], [0.654, 6.978, 4.049], [4.727, 0.845, 0.948], [0.786, 1.276, 0.496], [8.897, 9.749, 9.372], [9.087, 6.776, 1.9]], "Si": [[4.687, 10.077, 9.786], [7.068, 2.304, 3.809], [9.872, 8.13, 4.846], [1.613, 0.279, 4.528]], "Ta": [[1.094, 4.107, 7.801], [5.035, 5.022, 4.246], [8.012, 3.725, 7.812], [4.437, 7.622, 5.969], [0.547, 9.679, 9.946], [3.064, 4.954, 0.946], [7.249, 6.899, 1.99]]}}, "structure_relaxed_by_dft": {"cubic_cell_side_angstrom": 10.131, "positions_angstrom": {"Al": [[7.497, 9.197, 8.422], [10.064, 3.016, 3.647], [1.445, 8.94, 7.334], [1.936, 5.54, 4.834], [2.653, 3.015, 3.61], [0.959, 2.931, 0.847], [0.597, 7.197, 2.193], [5.851, 5.042, 0.07], [9.655, 6.987, 7.92], [6.771, 6.248, 7.348], [6.947, 9.169, 4.187], [4.504, 0.601, 4.374], [8.063, 3.395, 1.153], [5.75, 1.155, 7.123], [4.891, 7.579, 9.475], [5.023, 2.297, 1.676], [2.913, 1.14, 7.369]], "O": [[8.258, 3.075, 9.608], [6.753, 2.587, 7.155], [5.302, 8.887, 4.871], [3.384, 4.134, 4.777], [1.661, 4.073, 9.783], [1.83, 0.119, 8.516], [3.715, 8.795, 9.868], [5.348, 7.398, 7.744], [0.285, 9.531, 4.219], [6.12, 6.881, 0.438], [4.094, 5.907, 9.761], [6.953, 8.686, 2.501], [4.195, 2.056, 3.266], [1.849, 6.15, 1.585], [6.105, 9.233, 9.517], [6.884, 9.999, 7.025], [1.672, 0.307, 6.175], [2.994, 9.906, 3.982], [4.8, 3.648, 0.564], [0.709, 8.032, 8.738], [6.591, 4.999, 8.619], [0.737, 8.734, 1.388], [6.861, 2.379, 2.139], [8.281, 8.205, 4.758], [4.474, 0.894, 8.44], [4.216, 5.168, 2.497], [6.394, 6.229, 3.523], [2.987, 8.268, 6.866], [4.312, 1.162, 6.045], [1.601, 5.424, 6.557], [2.364, 3.282, 1.87], [2.393, 2.797, 7.497], [6.429, 0.819, 4.193], [1.066, 4.264, 3.994], [7.965, 7.515, 7.985], [9.678, 3.271, 1.901], [9.803, 3.089, 7.195], [3.434, 6.608, 4.701], [5.518, 5.93, 5.939], [7.997, 5.208, 6.585], [8.566, 2.437, 4.241], [0.168, 7.955, 6.408], [9.807, 5.349, 8.5], [6.157, 3.532, 4.359], [7.181, 4.877, 1.286], [1.304, 1.802, 3.953], [0.658, 6.991, 4.033], [4.757, 0.802, 0.954], [0.751, 1.299, 0.471], [8.9, 9.779, 9.347], [9.07, 6.747, 1.915]], "Si": [[4.714, 10.066, 9.775], [7.052, 2.296, 3.795], [9.875, 8.128, 4.841], [1.595, 0.28, 4.545]], "Ta": [[1.113, 4.128, 7.803], [5.032, 5.044, 4.26], [8.041, 3.741, 7.808], [4.423, 7.625, 5.989], [0.526, 9.7, 9.944], [3.077, 4.953, 0.939], [7.235, 6.907, 1.996]]}}, "run_times": ["a learned potential's quench at 7 K/ps in LAMMPS, 4 melts to a run, 4 runs (398 to 403 atoms): 3,680 to 4,020 s each on 4 vCPUs (AMD EPYC).", "a learned potential's quench of 6 small cells in LAMMPS (80 atoms): 277 s on 4 vCPUs (AMD EPYC).", "r²SCAN relaxation, 6 runs (79 to 80 atoms): 19 to 52 s each on 16 vCPUs (AMD EPYC).", "r²SCAN single point, 6 runs (79 to 80 atoms): 6 to 10 s each on 16 vCPUs (AMD EPYC, Intel Xeon).", "HSE06 single point, 6 runs (79 to 80 atoms): 12 to 23 s each on 16 vCPUs (AMD EPYC, Intel Xeon)."]}